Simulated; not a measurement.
{"material": "amorphous La₅₅Si₃₅Ti₁₀ oxide", "family": "silicate, aluminate and oxynitride glasses", "design": {"Al": 0, "Mg": 0, "Sr": 0, "La": 55, "Y": 0, "Sc": 0, "Ta": 0, "Ti": 10, "nitrogen": 0}, "nominal_atomic_percent": {"La": 20.18, "Si": 12.84, "Ti": 3.67, "O": 63.3}, "method": "One small cell of this glass, which a learned potential quenched from the melt. r²SCAN in the DFT code relaxed the atoms without spin, in a cell whose volume the potential had set, and HSE06 was run on the result. A gap lies between a cell's highest filled and lowest empty levels at Γ, so tail and defect states count. The formation energy is from the elements' crystals and O₂ and N₂ molecules, with no correction. The quench is many orders of magnitude faster than any real melt's, and the glass has no hydrogen or pores, so a deposited film may be denser or lighter. This composition may crystallise or unmix when it is really melted.", "check_against_measurements": "None of these values has been checked against measurements.", "atoms_in_the_cell": {"La": 16, "O": 50, "Si": 10, "Ti": 3}, "shows_crystalline_order": false, "formation_energy_ev_per_atom": -3.451, "r2scan_gap_ev": 3.997, "hse06_gap_ev": 5.325, "relaxation": {"converged": true, "steps": 8, "energy_change_ev": -0.135, "largest_force_left_ev_per_angstrom": 0.035}, "structure_from_the_learned_potential": {"cubic_cell_side_angstrom": 10.523, "positions_angstrom": {"La": [[2.998, 6.117, 8.838], [5.851, 8.267, 10.258], [6.567, 7.668, 3.737], [0.267, 1.943, 9.72], [9.03, 6.408, 7.225], [3.485, 1.798, 6.395], [9.282, 9.828, 2.084], [6.891, 3.658, 4.57], [2.063, 8.552, 5.909], [0.01, 3.445, 3.552], [8.917, 5.685, 1.152], [6.112, 4.037, 8.917], [4.182, 2.225, 2.065], [1.963, 7.427, 1.897], [7.925, 10.056, 6.95], [3.398, 5.161, 4.554]], "O": [[6.466, 10.225, 8.852], [3.69, 8.407, 4.01], [1.524, 0.121, 9.86], [2.865, 10.41, 2.449], [6.603, 6.491, 1.602], [1.946, 3.03, 7.983], [0.083, 8.443, 0.511], [2.076, 0.309, 4.957], [8.109, 8.503, 0.252], [1.626, 3.632, 5.503], [4.898, 5.8, 10.353], [10.16, 7.949, 5.799], [0.492, 1.138, 2.877], [4.597, 4.983, 7.354], [5.621, 4.015, 1.746], [6.926, 7.954, 6.157], [9.034, 1.536, 7.805], [2.309, 3.923, 2.623], [8.347, 3.706, 2.551], [4.115, 6.132, 2.417], [7.928, 3.854, 10.411], [9.104, 2.543, 5.277], [9.307, 5.46, 4.956], [6.019, 1.827, 0.104], [0.279, 3.632, 0.902], [8.841, 1.322, 0.811], [2.018, 5.563, 0.401], [9.359, 8.859, 8.425], [2.92, 10.162, 7.665], [0.194, 5.908, 2.564], [7.574, 3.783, 7.017], [9.512, 6.556, 9.552], [5.184, 9.043, 1.915], [4.475, 3.046, 4.509], [4.915, 0.213, 3.924], [10.085, 3.882, 7.406], [0.788, 9.125, 3.326], [6.637, 1.264, 5.536], [4.198, 0.09, 10.009], [3.09, 8.337, 9.756], [8.808, 7.62, 3.127], [1.629, 6.73, 4.417], [2.762, 2.949, 0.295], [5.082, 1.916, 8.18], [7.518, 9.926, 3.867], [6.688, 6.423, 8.282], [4.013, 7.491, 6.939], [5.785, 5.797, 5.022], [6.647, 1.725, 2.843], [1.343, 5.662, 7.259]], "Si": [[1.854, 4.069, 1.034], [5.482, 0.897, 9.375], [4.179, 9.57, 3.045], [5.257, 5.561, 1.419], [2.845, 9.916, 9.286], [8.907, 2.844, 6.85], [1.163, 4.063, 7.009], [6.507, 0.644, 4.061], [9.472, 8.172, 9.887], [1.513, 0.058, 3.464]], "Ti": [[7.603, 2.572, 1.181], [10.193, 6.863, 4.213], [5.596, 6.606, 6.777]]}}, "structure_relaxed_by_dft": {"cubic_cell_side_angstrom": 10.523, "positions_angstrom": {"La": [[2.986, 6.094, 8.837], [5.856, 8.213, 10.242], [6.579, 7.663, 3.763], [0.257, 1.952, 9.671], [8.99, 6.425, 7.226], [3.464, 1.779, 6.387], [9.286, 9.814, 2.099], [6.874, 3.651, 4.561], [2.019, 8.536, 5.889], [0.022, 3.431, 3.531], [8.917, 5.7, 1.132], [6.07, 4.018, 8.92], [4.173, 2.22, 2.053], [1.945, 7.385, 1.924], [7.932, 10.062, 6.951], [3.395, 5.161, 4.566]], "O": [[6.481, 10.208, 8.847], [3.674, 8.388, 4.024], [1.548, 0.167, 9.887], [2.883, 10.405, 2.45], [6.599, 6.462, 1.617], [1.918, 3.04, 7.975], [0.076, 8.453, 0.538], [2.075, 0.313, 4.944], [8.108, 8.481, 0.242], [1.603, 3.623, 5.49], [4.877, 5.758, 10.388], [10.15, 7.922, 5.791], [0.515, 1.138, 2.845], [4.605, 4.974, 7.362], [5.624, 4.011, 1.804], [6.967, 7.93, 6.169], [9.007, 1.596, 7.794], [2.331, 3.894, 2.607], [8.364, 3.722, 2.54], [4.115, 6.143, 2.438], [7.934, 3.84, 10.416], [9.087, 2.592, 5.271], [9.256, 5.477, 4.954], [6.04, 1.825, 0.068], [0.338, 3.605, 0.855], [8.856, 1.342, 0.829], [2.011, 5.583, 0.419], [9.385, 8.908, 8.442], [2.874, 10.176, 7.659], [0.171, 5.851, 2.57], [7.574, 3.856, 7.007], [9.566, 6.583, 9.524], [5.181, 9.028, 1.933], [4.448, 3.042, 4.514], [4.937, 0.164, 3.963], [10.082, 3.931, 7.384], [0.777, 9.132, 3.355], [6.644, 1.251, 5.554], [4.213, 0.061, 9.987], [3.03, 8.344, 9.719], [8.813, 7.607, 3.098], [1.6, 6.717, 4.397], [2.885, 3.036, 0.265], [5.08, 1.889, 8.163], [7.545, 9.926, 3.897], [6.632, 6.495, 8.355], [4.035, 7.494, 6.953], [5.777, 5.799, 5.036], [6.662, 1.715, 2.875], [1.398, 5.664, 7.211]], "Si": [[1.896, 4.073, 1.016], [5.49, 0.879, 9.359], [4.173, 9.555, 3.067], [5.247, 5.544, 1.45], [2.831, 9.928, 9.279], [8.896, 2.9, 6.841], [1.156, 4.076, 6.988], [6.517, 0.63, 4.079], [9.488, 8.186, 9.888], [1.521, 0.056, 3.447]], "Ti": [[7.626, 2.583, 1.179], [10.151, 6.842, 4.215], [5.59, 6.614, 6.798]]}}, "run_times": ["a learned potential's quench at 7 K/ps in LAMMPS, 4 melts to a run, 4 runs (398 to 403 atoms): 2,834 to 3,380 s each on 4 vCPUs (AMD EPYC, Intel Xeon).", "a learned potential's quench of 6 small cells in LAMMPS (79 atoms): 207 s on 4 vCPUs (AMD EPYC).", "r²SCAN relaxation, 6 runs (79 to 82 atoms): 39 to 89 s each on 16 vCPUs (AMD EPYC, Intel Xeon).", "r²SCAN single point, 6 runs (79 to 82 atoms): 6 to 29 s each on 16 vCPUs (AMD EPYC, Intel Xeon).", "HSE06 single point, 6 runs (79 to 82 atoms): 14 to 40 s each on 16 vCPUs (AMD EPYC, Intel Xeon)."]}